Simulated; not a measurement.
{"series": "Diffusion of S in place of Cu, with one Cu vacancy, along grain boundaries of CuAl2 (θ phase)", "what_changes": "the boundary", "about": "These values are gathered from the members' own records, and the series may have further members that aren't given here. A pair of members is compared in the methods that have both. The methods disagree on it if two put it in opposite orders, each by more than any stated margin, and it's otherwise too close to tell if one is within that margin. Signs are counted likewise. A percentage is null where the mean size is within the margin. Agreement between methods doesn't show that they're right.", "quantities": [{"quantity": "migration barrier in the easiest direction, in eV", "methods_and_checks": ["r²SCAN forms and saddles in the DFT code, from a learned potential's search, with the other methods as single points on those structures, scaled to their own lattices. They're at 0 K, with one defect in a small periodic cell. Each migration barrier counts from the lowest state in its own cell, so a boundary that binds the mover can have a higher one than the crystal and still carry more. A migration barrier leaves out the cost of forming the defect. Antisites weren't sought beside a guest, while one of the host's own defects stands for any small group that was found with that atom less or more. Too few measurements could be compared to pass or fail our migration barriers in conducting compounds. The mean error of r²SCAN was 1.56 eV for 3 loosely measured activation energies of guests in films of TiN (205% of their size, with all of ours too high). Such measurements disagree widely, and a film may have open gaps between its grains."], "members": [{"member": "(101)[010] symmetric tilt boundary", "note": "At the boundary its lowest form is Al on Cu and an empty site of Cu, which in r²SCAN is 0.89 eV under the lowest listed one with no antisite. In the perfect crystal its lowest form is Al on Cu and an empty site of Cu. For S in place of Cu, with one Cu vacancy, at the boundary: its lowest form has an atom on another element's site, and might come apart. Such forms weren't sought systematically, so other cells may have one that was missed. In r²SCAN, at the relaxations' settings, it lies 0.77 eV under the lowest relaxed form with none, from which its barriers would be that much lower. The relaxed hops of its routes don't pass that form, so its barriers assume equilibrium between the forms, and leaving it may take more. For S in place of Cu, with one Cu vacancy, at the boundary: its route along [010] passes a form with an atom on another element's site, and such routes weren't sought systematically. At the boundary a lone Cu vacancy's lowest route passes through antisites in r²SCAN. Those weren't sought systematically beside the guest, so the guest's barrier may be too high, and its values don't compare with that vacancy's.", "r²SCAN": 1.96, "PBEsol": 1.66, "RPBE": 1.61}, {"member": "(112)[1-10] symmetric tilt boundary", "note": "In the perfect crystal its lowest form is Al on Cu and an empty site of Cu. For S in place of Cu, with one Cu vacancy, at the boundary: its route along [1-10] passes a form with an atom on another element's site, and such routes weren't sought systematically. For S in place of Cu, with one Cu vacancy, at the boundary: its highest hop along [1-10] moves 3 atoms at once, by 8.2 Å in all, in a cell only 9.8 Å wide, so its barrier may depend on that width. At the boundary a lone Cu vacancy's lowest route passes through antisites in r²SCAN. Those weren't sought systematically beside the guest, so the guest's barrier may be too high, and its values don't compare with that vacancy's.", "r²SCAN": 1.99, "PBEsol": 1.87, "RPBE": 1.69}, {"member": "Σ5 (310)[001] symmetric tilt boundary", "note": "At the boundary its lowest form is Al on Cu and an empty site of Al, which in r²SCAN is 0.89 eV under the lowest listed one with no antisite. In the perfect crystal its lowest form is Al on Cu and an empty site of Cu. For S in place of Cu, with one Cu vacancy, at the boundary: its lowest form has an atom on another element's site, and might come apart. Such forms weren't sought systematically, so other cells may have one that was missed. In r²SCAN, at the relaxations' settings, it lies 0.21 eV under the lowest relaxed form with none, from which its barriers would be that much lower. The relaxed hops of its routes don't pass that form, so its barriers assume equilibrium between the forms, and leaving it may take more. At the boundary a lone Cu vacancy's lowest route passes through antisites in r²SCAN. Those weren't sought systematically beside the guest, so the guest's barrier may be too high, and its values don't compare with that vacancy's.", "r²SCAN": 1.46, "PBEsol": 1.36, "RPBE": 1.25}, {"member": "(211) twin boundary", "note": "At the boundary its lowest form is Al on Cu and an empty site of Cu, which in r²SCAN is 0.51 eV under the lowest listed one with no antisite. In the perfect crystal its lowest form is Al on Cu and an empty site of Cu. For S in place of Cu, with one Cu vacancy, at the boundary: its lowest form has an atom on another element's site, and might come apart. Such forms weren't sought systematically, so other cells may have one that was missed. In r²SCAN, at the relaxations' settings, it lies 0.26 eV under the lowest relaxed form with none, from which its barriers would be that much lower. For S in place of Cu, with one Cu vacancy, at the boundary: its route along [01-1] passes a form with an atom on another element's site, and such routes weren't sought systematically. At the boundary a lone Cu vacancy's lowest route passes through antisites in r²SCAN. Those weren't sought systematically beside the guest, so the guest's barrier may be too high, and its values don't compare with that vacancy's.", "r²SCAN": 1.42, "PBEsol": 1.28, "RPBE": 1.17}], "agreement": {"margin": 0.05, "all methods": {"on_each_member's_sign": {"agree": 4, "disagree": 0}, "on_each_pair's_order": {"agree": 4, "disagree": 0, "too_close_to_tell": 2}}, "PBEsol against r²SCAN": {"on_each_member's_sign": {"agree": 4, "disagree": 0}, "on_each_pair's_order": {"agree": 4, "disagree": 0, "too_close_to_tell": 2}, "mean_difference": -0.165, "mean_absolute_difference_as_percent_of_the_mean_size": 9.7, "mean_absolute_difference_in_changes_between_members_as_percent_of_their_mean_size": 28.1}, "RPBE against r²SCAN": {"on_each_member's_sign": {"agree": 4, "disagree": 0}, "on_each_pair's_order": {"agree": 4, "disagree": 0, "too_close_to_tell": 2}, "mean_difference": -0.277, "mean_absolute_difference_as_percent_of_the_mean_size": 16.3, "mean_absolute_difference_in_changes_between_members_as_percent_of_their_mean_size": 21.3}}}, {"quantity": "segregation energy of the lowest state, in eV (negative where it's bound)", "methods_and_checks": ["r²SCAN forms and saddles in the DFT code, from a learned potential's search, with the other methods as single points on those structures, scaled to their own lattices. They're at 0 K, with one defect in a small periodic cell. Each migration barrier counts from the lowest state in its own cell, so a boundary that binds the mover can have a higher one than the crystal and still carry more. A migration barrier leaves out the cost of forming the defect. Antisites weren't sought beside a guest, while one of the host's own defects stands for any small group that was found with that atom less or more. Too few measurements could be compared to pass or fail our migration barriers in conducting compounds. The mean error of r²SCAN was 1.56 eV for 3 loosely measured activation energies of guests in films of TiN (205% of their size, with all of ours too high). Such measurements disagree widely, and a film may have open gaps between its grains. "], "members": [{"member": "(101)[010] symmetric tilt boundary", "note": "At the boundary its lowest form is Al on Cu and an empty site of Cu, which in r²SCAN is 0.89 eV under the lowest listed one with no antisite. In the perfect crystal its lowest form is Al on Cu and an empty site of Cu. For S in place of Cu, with one Cu vacancy, at the boundary: its lowest form has an atom on another element's site, and might come apart. Such forms weren't sought systematically, so other cells may have one that was missed. In r²SCAN, at the relaxations' settings, it lies 0.77 eV under the lowest relaxed form with none, from which its barriers would be that much lower. The relaxed hops of its routes don't pass that form, so its barriers assume equilibrium between the forms, and leaving it may take more. For S in place of Cu, with one Cu vacancy, at the boundary: its route along [010] passes a form with an atom on another element's site, and such routes weren't sought systematically. For S in place of Cu, with one Cu vacancy, in the perfect crystal: its lowest form has an atom on another element's site, and might come apart. Such forms weren't sought systematically, so other cells may have one that was missed. In r²SCAN, at the relaxations' settings, it lies 1.17 eV under the lowest relaxed form with none, from which its barriers would be that much lower. For S in place of Cu, with one Cu vacancy, in the perfect crystal: its route in any direction passes a form with an atom on another element's site, and such routes weren't sought systematically. At the boundary a lone Cu vacancy's lowest route passes through antisites in r²SCAN. Those weren't sought systematically beside the guest, so the guest's barrier may be too high, and its values don't compare with that vacancy's.", "r²SCAN": -0.9, "PBEsol": -0.61, "RPBE": -0.71}, {"member": "(112)[1-10] symmetric tilt boundary", "note": "In the perfect crystal its lowest form is Al on Cu and an empty site of Cu. For S in place of Cu, with one Cu vacancy, at the boundary: its route along [1-10] passes a form with an atom on another element's site, and such routes weren't sought systematically. For S in place of Cu, with one Cu vacancy, at the boundary: its highest hop along [1-10] moves 3 atoms at once, by 8.2 Å in all, in a cell only 9.8 Å wide, so its barrier may depend on that width. For S in place of Cu, with one Cu vacancy, in the perfect crystal: its lowest form has an atom on another element's site, and might come apart. Such forms weren't sought systematically, so other cells may have one that was missed. In r²SCAN, at the relaxations' settings, it lies 1.17 eV under the lowest relaxed form with none, from which its barriers would be that much lower. For S in place of Cu, with one Cu vacancy, in the perfect crystal: its route in any direction passes a form with an atom on another element's site, and such routes weren't sought systematically. At the boundary a lone Cu vacancy's lowest route passes through antisites in r²SCAN. Those weren't sought systematically beside the guest, so the guest's barrier may be too high, and its values don't compare with that vacancy's.", "r²SCAN": -0.97, "PBEsol": -1.03, "RPBE": -0.86}, {"member": "Σ5 (310)[001] symmetric tilt boundary", "note": "At the boundary its lowest form is Al on Cu and an empty site of Al, which in r²SCAN is 0.89 eV under the lowest listed one with no antisite. In the perfect crystal its lowest form is Al on Cu and an empty site of Cu. For S in place of Cu, with one Cu vacancy, at the boundary: its lowest form has an atom on another element's site, and might come apart. Such forms weren't sought systematically, so other cells may have one that was missed. In r²SCAN, at the relaxations' settings, it lies 0.21 eV under the lowest relaxed form with none, from which its barriers would be that much lower. The relaxed hops of its routes don't pass that form, so its barriers assume equilibrium between the forms, and leaving it may take more. For S in place of Cu, with one Cu vacancy, in the perfect crystal: its lowest form has an atom on another element's site, and might come apart. Such forms weren't sought systematically, so other cells may have one that was missed. In r²SCAN, at the relaxations' settings, it lies 1.17 eV under the lowest relaxed form with none, from which its barriers would be that much lower. For S in place of Cu, with one Cu vacancy, in the perfect crystal: its route in any direction passes a form with an atom on another element's site, and such routes weren't sought systematically. At the boundary a lone Cu vacancy's lowest route passes through antisites in r²SCAN. Those weren't sought systematically beside the guest, so the guest's barrier may be too high, and its values don't compare with that vacancy's.", "r²SCAN": -0.79, "PBEsol": -0.89, "RPBE": -0.79}, {"member": "(211) twin boundary", "note": "At the boundary its lowest form is Al on Cu and an empty site of Cu, which in r²SCAN is 0.51 eV under the lowest listed one with no antisite. In the perfect crystal its lowest form is Al on Cu and an empty site of Cu. For S in place of Cu, with one Cu vacancy, at the boundary: its lowest form has an atom on another element's site, and might come apart. Such forms weren't sought systematically, so other cells may have one that was missed. In r²SCAN, at the relaxations' settings, it lies 0.26 eV under the lowest relaxed form with none, from which its barriers would be that much lower. For S in place of Cu, with one Cu vacancy, at the boundary: its route along [01-1] passes a form with an atom on another element's site, and such routes weren't sought systematically. For S in place of Cu, with one Cu vacancy, in the perfect crystal: its lowest form has an atom on another element's site, and might come apart. Such forms weren't sought systematically, so other cells may have one that was missed. In r²SCAN, at the relaxations' settings, it lies 1.17 eV under the lowest relaxed form with none, from which its barriers would be that much lower. For S in place of Cu, with one Cu vacancy, in the perfect crystal: its route in any direction passes a form with an atom on another element's site, and such routes weren't sought systematically. At the boundary a lone Cu vacancy's lowest route passes through antisites in r²SCAN. Those weren't sought systematically beside the guest, so the guest's barrier may be too high, and its values don't compare with that vacancy's.", "r²SCAN": -0.8, "PBEsol": -0.78, "RPBE": -0.73}], "agreement": {"margin": 0.05, "all methods": {"on_each_member's_sign": {"agree": 4, "disagree": 0}, "on_each_pair's_order": {"agree": 3, "disagree": 2, "too_close_to_tell": 1}}, "PBEsol against r²SCAN": {"on_each_member's_sign": {"agree": 4, "disagree": 0}, "on_each_pair's_order": {"agree": 3, "disagree": 2, "too_close_to_tell": 1}, "mean_difference": 0.0375, "mean_absolute_difference_as_percent_of_the_mean_size": 13.6, "mean_absolute_difference_in_changes_between_members_as_percent_of_their_mean_size": 195.3}, "RPBE against r²SCAN": {"on_each_member's_sign": {"agree": 4, "disagree": 0}, "on_each_pair's_order": {"agree": 3, "disagree": 1, "too_close_to_tell": 2}, "mean_difference": 0.0925, "mean_absolute_difference_as_percent_of_the_mean_size": 10.7, "mean_absolute_difference_in_changes_between_members_as_percent_of_their_mean_size": 95.3}}}, {"quantity": "migration barrier in the easiest direction less the perfect crystal's, in eV", "methods_and_checks": ["r²SCAN forms and saddles in the DFT code, from a learned potential's search, with the other methods as single points on those structures, scaled to their own lattices. They're at 0 K, with one defect in a small periodic cell. Each migration barrier counts from the lowest state in its own cell, so a boundary that binds the mover can have a higher one than the crystal and still carry more. A migration barrier leaves out the cost of forming the defect. Antisites weren't sought beside a guest, while one of the host's own defects stands for any small group that was found with that atom less or more. Too few measurements could be compared to pass or fail our migration barriers in conducting compounds. The mean error of r²SCAN was 1.56 eV for 3 loosely measured activation energies of guests in films of TiN (205% of their size, with all of ours too high). Such measurements disagree widely, and a film may have open gaps between its grains."], "members": [{"member": "(101)[010] symmetric tilt boundary", "note": "At the boundary its lowest form is Al on Cu and an empty site of Cu, which in r²SCAN is 0.89 eV under the lowest listed one with no antisite. In the perfect crystal its lowest form is Al on Cu and an empty site of Cu. For S in place of Cu, with one Cu vacancy, at the boundary: its lowest form has an atom on another element's site, and might come apart. Such forms weren't sought systematically, so other cells may have one that was missed. In r²SCAN, at the relaxations' settings, it lies 0.77 eV under the lowest relaxed form with none, from which its barriers would be that much lower. The relaxed hops of its routes don't pass that form, so its barriers assume equilibrium between the forms, and leaving it may take more. For S in place of Cu, with one Cu vacancy, at the boundary: its route along [010] passes a form with an atom on another element's site, and such routes weren't sought systematically. For S in place of Cu, with one Cu vacancy, in the perfect crystal: its lowest form has an atom on another element's site, and might come apart. Such forms weren't sought systematically, so other cells may have one that was missed. In r²SCAN, at the relaxations' settings, it lies 1.17 eV under the lowest relaxed form with none, from which its barriers would be that much lower. For S in place of Cu, with one Cu vacancy, in the perfect crystal: its route in any direction passes a form with an atom on another element's site, and such routes weren't sought systematically. At the boundary a lone Cu vacancy's lowest route passes through antisites in r²SCAN. Those weren't sought systematically beside the guest, so the guest's barrier may be too high, and its values don't compare with that vacancy's.", "r²SCAN": 0.66, "PBEsol": 0.47, "RPBE": 0.55}, {"member": "(112)[1-10] symmetric tilt boundary", "note": "In the perfect crystal its lowest form is Al on Cu and an empty site of Cu. For S in place of Cu, with one Cu vacancy, at the boundary: its route along [1-10] passes a form with an atom on another element's site, and such routes weren't sought systematically. For S in place of Cu, with one Cu vacancy, at the boundary: its highest hop along [1-10] moves 3 atoms at once, by 8.2 Å in all, in a cell only 9.8 Å wide, so its barrier may depend on that width. For S in place of Cu, with one Cu vacancy, in the perfect crystal: its lowest form has an atom on another element's site, and might come apart. Such forms weren't sought systematically, so other cells may have one that was missed. In r²SCAN, at the relaxations' settings, it lies 1.17 eV under the lowest relaxed form with none, from which its barriers would be that much lower. For S in place of Cu, with one Cu vacancy, in the perfect crystal: its route in any direction passes a form with an atom on another element's site, and such routes weren't sought systematically. At the boundary a lone Cu vacancy's lowest route passes through antisites in r²SCAN. Those weren't sought systematically beside the guest, so the guest's barrier may be too high, and its values don't compare with that vacancy's.", "r²SCAN": 0.68, "PBEsol": 0.68, "RPBE": 0.63}, {"member": "Σ5 (310)[001] symmetric tilt boundary", "note": "At the boundary its lowest form is Al on Cu and an empty site of Al, which in r²SCAN is 0.89 eV under the lowest listed one with no antisite. In the perfect crystal its lowest form is Al on Cu and an empty site of Cu. For S in place of Cu, with one Cu vacancy, at the boundary: its lowest form has an atom on another element's site, and might come apart. Such forms weren't sought systematically, so other cells may have one that was missed. In r²SCAN, at the relaxations' settings, it lies 0.21 eV under the lowest relaxed form with none, from which its barriers would be that much lower. The relaxed hops of its routes don't pass that form, so its barriers assume equilibrium between the forms, and leaving it may take more. For S in place of Cu, with one Cu vacancy, in the perfect crystal: its lowest form has an atom on another element's site, and might come apart. Such forms weren't sought systematically, so other cells may have one that was missed. In r²SCAN, at the relaxations' settings, it lies 1.17 eV under the lowest relaxed form with none, from which its barriers would be that much lower. For S in place of Cu, with one Cu vacancy, in the perfect crystal: its route in any direction passes a form with an atom on another element's site, and such routes weren't sought systematically. At the boundary a lone Cu vacancy's lowest route passes through antisites in r²SCAN. Those weren't sought systematically beside the guest, so the guest's barrier may be too high, and its values don't compare with that vacancy's.", "r²SCAN": 0.15, "PBEsol": 0.17, "RPBE": 0.19}, {"member": "(211) twin boundary", "note": "At the boundary its lowest form is Al on Cu and an empty site of Cu, which in r²SCAN is 0.51 eV under the lowest listed one with no antisite. In the perfect crystal its lowest form is Al on Cu and an empty site of Cu. For S in place of Cu, with one Cu vacancy, at the boundary: its lowest form has an atom on another element's site, and might come apart. Such forms weren't sought systematically, so other cells may have one that was missed. In r²SCAN, at the relaxations' settings, it lies 0.26 eV under the lowest relaxed form with none, from which its barriers would be that much lower. For S in place of Cu, with one Cu vacancy, at the boundary: its route along [01-1] passes a form with an atom on another element's site, and such routes weren't sought systematically. For S in place of Cu, with one Cu vacancy, in the perfect crystal: its lowest form has an atom on another element's site, and might come apart. Such forms weren't sought systematically, so other cells may have one that was missed. In r²SCAN, at the relaxations' settings, it lies 1.17 eV under the lowest relaxed form with none, from which its barriers would be that much lower. For S in place of Cu, with one Cu vacancy, in the perfect crystal: its route in any direction passes a form with an atom on another element's site, and such routes weren't sought systematically. At the boundary a lone Cu vacancy's lowest route passes through antisites in r²SCAN. Those weren't sought systematically beside the guest, so the guest's barrier may be too high, and its values don't compare with that vacancy's.", "r²SCAN": 0.11, "PBEsol": 0.08, "RPBE": 0.11}], "agreement": {"margin": 0.05, "all methods": {"on_each_member's_sign": {"agree": 4, "disagree": 0}, "on_each_pair's_order": {"agree": 4, "disagree": 0, "too_close_to_tell": 2}}, "PBEsol against r²SCAN": {"on_each_member's_sign": {"agree": 4, "disagree": 0}, "on_each_pair's_order": {"agree": 4, "disagree": 0, "too_close_to_tell": 2}, "mean_difference": -0.05, "mean_absolute_difference_as_percent_of_the_mean_size": 15.0, "mean_absolute_difference_in_changes_between_members_as_percent_of_their_mean_size": 29.7}, "RPBE against r²SCAN": {"on_each_member's_sign": {"agree": 4, "disagree": 0}, "on_each_pair's_order": {"agree": 4, "disagree": 0, "too_close_to_tell": 2}, "mean_difference": -0.03, "mean_absolute_difference_as_percent_of_the_mean_size": 12.5, "mean_absolute_difference_in_changes_between_members_as_percent_of_their_mean_size": 22.5}}}, {"quantity": "activation energy of that mover's dilute flux in the easiest direction less the perfect crystal's, in eV (with the segregation energy counted)", "methods_and_checks": ["r²SCAN forms and saddles in the DFT code, from a learned potential's search, with the other methods as single points on those structures, scaled to their own lattices. They're at 0 K, with one defect in a small periodic cell. Each migration barrier counts from the lowest state in its own cell, so a boundary that binds the mover can have a higher one than the crystal and still carry more. A migration barrier leaves out the cost of forming the defect. Antisites weren't sought beside a guest, while one of the host's own defects stands for any small group that was found with that atom less or more. Too few measurements could be compared to pass or fail our migration barriers in conducting compounds. The mean error of r²SCAN was 1.56 eV for 3 loosely measured activation energies of guests in films of TiN (205% of their size, with all of ours too high). Such measurements disagree widely, and a film may have open gaps between its grains. "], "members": [{"member": "(101)[010] symmetric tilt boundary", "note": "At the boundary its lowest form is Al on Cu and an empty site of Cu, which in r²SCAN is 0.89 eV under the lowest listed one with no antisite. In the perfect crystal its lowest form is Al on Cu and an empty site of Cu. For S in place of Cu, with one Cu vacancy, at the boundary: its lowest form has an atom on another element's site, and might come apart. Such forms weren't sought systematically, so other cells may have one that was missed. In r²SCAN, at the relaxations' settings, it lies 0.77 eV under the lowest relaxed form with none, from which its barriers would be that much lower. The relaxed hops of its routes don't pass that form, so its barriers assume equilibrium between the forms, and leaving it may take more. For S in place of Cu, with one Cu vacancy, at the boundary: its route along [010] passes a form with an atom on another element's site, and such routes weren't sought systematically. For S in place of Cu, with one Cu vacancy, in the perfect crystal: its lowest form has an atom on another element's site, and might come apart. Such forms weren't sought systematically, so other cells may have one that was missed. In r²SCAN, at the relaxations' settings, it lies 1.17 eV under the lowest relaxed form with none, from which its barriers would be that much lower. For S in place of Cu, with one Cu vacancy, in the perfect crystal: its route in any direction passes a form with an atom on another element's site, and such routes weren't sought systematically. At the boundary a lone Cu vacancy's lowest route passes through antisites in r²SCAN. Those weren't sought systematically beside the guest, so the guest's barrier may be too high, and its values don't compare with that vacancy's.", "r²SCAN": -0.25, "PBEsol": -0.14, "RPBE": -0.16}, {"member": "(112)[1-10] symmetric tilt boundary", "note": "In the perfect crystal its lowest form is Al on Cu and an empty site of Cu. For S in place of Cu, with one Cu vacancy, at the boundary: its route along [1-10] passes a form with an atom on another element's site, and such routes weren't sought systematically. For S in place of Cu, with one Cu vacancy, at the boundary: its highest hop along [1-10] moves 3 atoms at once, by 8.2 Å in all, in a cell only 9.8 Å wide, so its barrier may depend on that width. For S in place of Cu, with one Cu vacancy, in the perfect crystal: its lowest form has an atom on another element's site, and might come apart. Such forms weren't sought systematically, so other cells may have one that was missed. In r²SCAN, at the relaxations' settings, it lies 1.17 eV under the lowest relaxed form with none, from which its barriers would be that much lower. For S in place of Cu, with one Cu vacancy, in the perfect crystal: its route in any direction passes a form with an atom on another element's site, and such routes weren't sought systematically. At the boundary a lone Cu vacancy's lowest route passes through antisites in r²SCAN. Those weren't sought systematically beside the guest, so the guest's barrier may be too high, and its values don't compare with that vacancy's.", "r²SCAN": -0.29, "PBEsol": -0.36, "RPBE": -0.23}, {"member": "Σ5 (310)[001] symmetric tilt boundary", "note": "At the boundary its lowest form is Al on Cu and an empty site of Al, which in r²SCAN is 0.89 eV under the lowest listed one with no antisite. In the perfect crystal its lowest form is Al on Cu and an empty site of Cu. For S in place of Cu, with one Cu vacancy, at the boundary: its lowest form has an atom on another element's site, and might come apart. Such forms weren't sought systematically, so other cells may have one that was missed. In r²SCAN, at the relaxations' settings, it lies 0.21 eV under the lowest relaxed form with none, from which its barriers would be that much lower. The relaxed hops of its routes don't pass that form, so its barriers assume equilibrium between the forms, and leaving it may take more. For S in place of Cu, with one Cu vacancy, in the perfect crystal: its lowest form has an atom on another element's site, and might come apart. Such forms weren't sought systematically, so other cells may have one that was missed. In r²SCAN, at the relaxations' settings, it lies 1.17 eV under the lowest relaxed form with none, from which its barriers would be that much lower. For S in place of Cu, with one Cu vacancy, in the perfect crystal: its route in any direction passes a form with an atom on another element's site, and such routes weren't sought systematically. At the boundary a lone Cu vacancy's lowest route passes through antisites in r²SCAN. Those weren't sought systematically beside the guest, so the guest's barrier may be too high, and its values don't compare with that vacancy's.", "r²SCAN": -0.64, "PBEsol": -0.72, "RPBE": -0.6}, {"member": "(211) twin boundary", "note": "At the boundary its lowest form is Al on Cu and an empty site of Cu, which in r²SCAN is 0.51 eV under the lowest listed one with no antisite. In the perfect crystal its lowest form is Al on Cu and an empty site of Cu. For S in place of Cu, with one Cu vacancy, at the boundary: its lowest form has an atom on another element's site, and might come apart. Such forms weren't sought systematically, so other cells may have one that was missed. In r²SCAN, at the relaxations' settings, it lies 0.26 eV under the lowest relaxed form with none, from which its barriers would be that much lower. For S in place of Cu, with one Cu vacancy, at the boundary: its route along [01-1] passes a form with an atom on another element's site, and such routes weren't sought systematically. For S in place of Cu, with one Cu vacancy, in the perfect crystal: its lowest form has an atom on another element's site, and might come apart. Such forms weren't sought systematically, so other cells may have one that was missed. In r²SCAN, at the relaxations' settings, it lies 1.17 eV under the lowest relaxed form with none, from which its barriers would be that much lower. For S in place of Cu, with one Cu vacancy, in the perfect crystal: its route in any direction passes a form with an atom on another element's site, and such routes weren't sought systematically. At the boundary a lone Cu vacancy's lowest route passes through antisites in r²SCAN. Those weren't sought systematically beside the guest, so the guest's barrier may be too high, and its values don't compare with that vacancy's.", "r²SCAN": -0.69, "PBEsol": -0.7, "RPBE": -0.62}], "agreement": {"margin": 0.05, "all methods": {"on_each_member's_sign": {"agree": 4, "disagree": 0}, "on_each_pair's_order": {"agree": 4, "disagree": 0, "too_close_to_tell": 2}}, "PBEsol against r²SCAN": {"on_each_member's_sign": {"agree": 4, "disagree": 0}, "on_each_pair's_order": {"agree": 4, "disagree": 0, "too_close_to_tell": 2}, "mean_difference": -0.0125, "mean_absolute_difference_as_percent_of_the_mean_size": 14.4, "mean_absolute_difference_in_changes_between_members_as_percent_of_their_mean_size": 37.7}, "RPBE against r²SCAN": {"on_each_member's_sign": {"agree": 4, "disagree": 0}, "on_each_pair's_order": {"agree": 4, "disagree": 0, "too_close_to_tell": 2}, "mean_difference": 0.065, "mean_absolute_difference_as_percent_of_the_mean_size": 13.9, "mean_absolute_difference_in_changes_between_members_as_percent_of_their_mean_size": 9.6}}}]}